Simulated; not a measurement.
{"material": "Fm-3m PbF₂(110) on I-43m Li₃NbO₄(110)", "family": "junctions of semiconductors and insulators", "design": {"substrate": "Li3NbO4", "film": "PbF2", "fit": 1}, "method": "One abrupt interface between two stoichiometric slabs in vacuum, at 0 K, with the film strained to the substrate. Indices are on the axes of each space group's standard setting. Each crystal was relaxed beforehand in r²SCAN+rVV10 in VASP. The learned potential PET-MAD ranked its faces and endings, and with D3 chose the arrangement, and but for magnetic metals and some other magnets set the film's thinning and inner displacements and each slab's far face, which DFT holds as they are. r²SCAN+rVV10 in our DFT code (PAW, 480 eV, dipole correction) relaxed up to 6 Å on each side of the interface, and the same atoms of each slab alone, for up to three pairs of endings. The values are those of the pair with the highest work of separation less the cost of its two cuts, which is the potential's less what the bare slabs gain in DFT. Band edges are those of the unstrained bulk crystals in HSE06, plus any spin–orbit shift, lined up by the atoms' potentials in each slab's middle, and followed to the interface along any field there. The spin–orbit shifts of PbF₂ are HSE06's own, on that build. They're how far the whole zone's edges move, against the mean potential, when the coupling is turned on. The spin–orbit shifts of Li₃NbO₄ are from r²SCAN in VASP.", "check_against_measurements": {"summary": "The valence offsets were compared with published measurements on 103 pairs, whatever face was measured, and the conduction offsets on 40, many of them derived from measured gaps. They were 0.91 and 0.93 eV off (root mean square). Half of the valence offsets were within 0.38 eV, but 19 missed by over 1 eV, and the worst by 3.9 eV. Sorted afterwards, those with a face that is said to be made neutral by a partly filled plane, or with a warning of a field, did no better than predicting no change, and those with a gap of over 6 eV were about 1.2 eV off. The work and the dipole are unchecked. About a fifth of the library was added after this comparison: most of its magnets, ordered alloys and semimetals, every crystal of over 24 atoms, and those with Pr, Nd or a noble gas.", "properties": {"valence offset": {"bar": "missed, with a mean error in a change of 0.92 eV, against a bar of 0.35 and 1.76 for predicting no change", "least_change_taken_as_resolved": "0.95 eV"}, "conduction offset": {"bar": "missed, with a mean error in a change of 0.70 eV, against a bar of 0.35 and 1.42 for predicting no change", "least_change_taken_as_resolved": "0.95 eV"}}}, "known_limit": "Our DFT code often warns that a k-mesh, which is shifted off Γ, lacks the crystal's symmetry. For 107 bulk crystals with that warning, the HSE06 gaps were within 0.1 eV of VASP's. Its effect on the slabs is untested.", "warnings": ["Only those faces of Li₃NbO₄ that have small cells were tried, so it may have one of lower energy.", "Nothing tests how far the two crystals would react in time, or whether this interface could be grown. Other faces, endings or oxygen contents can give very different values."], "caution": "Some of these results are doubtful; see the notes after them.", "substrate": {"formula": "Li3NbO4", "space_group": "I-43m", "lattice_lengths_A": [8.359, 8.359, 8.359], "face": "(110)", "cells_in_the_ending": 1, "outer_planes_before_relaxing": "Li₂O₂, Li₃NbO₃ at 1.4 Å, O at 1.5 Å, Li₂Nb₂O₄ at 2.9 Å (the cut goes through a plane of Li₄O₄, and leaves it partly filled, with Li₂O₂)", "on_the_relaxed_bare_face": "each element's outermost atom lies at a depth of 0.0 Å for O, 0.2 Å for Li and 1.0 Å for Nb", "hse06_gap_eV": 5.48, "r2scan_rvv10_gap_without_spin_orbit_coupling_eV": 4.44, "spin_orbit_coupling_included": true, "bare_ionisation_energy_eV": 7.25, "bare_electron_affinity_eV": 1.76}, "film": {"formula": "PbF2", "space_group": "Fm-3m", "lattice_lengths_A": [5.894, 5.894, 5.894], "face": "(110)", "cells_in_the_ending": 1, "outer_planes_before_relaxing": "PbF₂, PbF₂ at 2.1 Å", "on_the_relaxed_bare_face": "each element's outermost atom lies at a depth of 0.0 Å for Pb and 0.1 Å for F", "note": "The lattice lengths are the unstrained crystal's, and the bare levels the strained film's.", "hse06_gap_eV": 5.32, "r2scan_rvv10_gap_without_spin_orbit_coupling_eV": 4.88, "spin_orbit_coupling_included": true, "bare_ionisation_energy_eV": 7.15, "bare_electron_affinity_eV": 1.83}, "fit": "2 cells of PbF₂(110) on 1 of Li₃NbO₄(110), with [1-12] along [1-1-1], in 49.4 Å² and 150 atoms; the film is strained by +0.3% and +0.3% in the plane and −0.3% along its normal", "values": {"valence_offset_eV": -0.37, "conduction_offset_eV": -0.53, "work_of_separation_J_per_m2": 0.77, "shortest_distance_across_A": 1.9, "interface_dipole_eV": -0.46, "alignment": "staggered (type II), with the lower conduction edge in PbF₂ and the higher valence edge in Li₃NbO₄"}, "standard_errors": {}, "definitions": {"valence_offset_eV": "The film's valence edge less the substrate's.", "conduction_offset_eV": "The film's conduction edge less the substrate's.", "work_of_separation_J_per_m2": "The energy to part the interface into two relaxed slabs, with the film still strained.", "shortest_distance_across_A": "The shortest distance between an atom of the substrate and one of the film.", "interface_dipole_eV": "How far joining raises the film's levels against the substrate's, from where a common vacuum level puts them."}, "search": ["the learned potential PET-MAD, with D3's dispersion, relaxed 32 placings of 2 pairs of endings, and has a work of separation of 0.85 J/m² for this one", "Li₃NbO₄ ends, before relaxing and in one cell of its face, in Li₂O₂, Li₃NbO₃ at 1.4 Å, O at 1.5 Å, Li₂Nb₂O₄ at 2.9 Å (the cut goes through a plane of Li₄O₄, and leaves it partly filled, with Li₂O₂)", "PbF₂ ends, before relaxing and in one cell of its face, in PbF₂, PbF₂ at 2.1 Å"], "other_endings": ["in the same DFT with Li₃NbO₄ ending in Li₂O₂, Li₃NbO₃ at 1.5 Å, O at 1.7 Å (the cut goes through a plane of Li₄O₄, and leaves it partly filled, with Li₂O₂), which ranks 0.13 J/m² behind: valence offset +0.34 eV, conduction offset +0.18 eV, dipole +0.22 eV and work of separation 0.74 J/m², with a bare ionisation energy of 7.27 eV for Li₃NbO₄ and F–Li nearest across (its joined cell's furthest atom, of Li, moved 0.46 Å)"], "bonding": "shortest distance across 1.90 Å (F–Li, the film's atom first); contacts within 1.17 times their covalent radii and 0.7 Å of both atoms' shortest: F–Li 8.1 per nm² at 1.90–1.96 Å, Pb–O 4.0 per nm² at 2.39–2.40 Å", "structure": {"cell_A": [[7.239, 0.0, 0.0], [-2.413, 6.825, 0.0], [0.0, 0.0, 50.4]], "symbols": "O O Li Li Nb Li Li O Li O O O Li Li Nb Nb O O O O O O O Li O Li Li Nb Li Li O O O O Li Li Nb Li Li O Li O O O Li Li Nb Nb O O O O O O O Li O Li Li Nb Li Li O O O O Li Li Nb Li Li O Li O O O Li Li Nb Nb O O O O O O O Li O Li Li Nb Li Li O O Pb F F Pb F F Pb F F Pb F F Pb F F Pb F F Pb F F Pb F F Pb F F Pb F F Pb F F Pb F F Pb F F Pb F F Pb F F Pb F F Pb F F Pb F F", "substrate_atoms": 96, "positions_from_the_learned_potential_A": [[2.94, 6.77, 7.25], [5.41, 5.03, 7.25], [4.5, 3.43, 7.46], [1.74, 5.38, 7.47], [4.22, 5.96, 8.27], [4.36, 0.78, 8.73], [-0.71, 4.37, 8.73], [3.06, 4.31, 8.49], [1.96, 2.77, 8.92], [5.42, 2.51, 8.76], [0.56, 5.94, 8.76], [0.56, 0.78, 8.78], [1.8, 5.01, 10.11], [4.12, 3.37, 10.11], [-0.38, 6.81, 10.11], [6.55, 1.91, 10.11], [5.59, 0.0, 10.1], [-1.86, 5.27, 10.1], [0.56, 3.34, 10.06], [2.96, 1.64, 10.07], [0.55, 0.78, 11.46], [0.53, 6.02, 11.55], [5.5, 2.5, 11.55], [1.9, 2.68, 11.56], [3.07, 4.34, 11.54], [-0.52, 4.25, 11.74], [4.18, 0.93, 11.74], [4.15, 5.87, 11.76], [1.68, 5.17, 12.96], [4.31, 3.31, 12.96], [5.39, 5.16, 12.98], [3.07, 6.81, 12.98], [0.66, 3.39, 13.13], [2.98, 1.75, 13.13], [-0.51, 6.72, 13.14], [6.51, 1.76, 13.14], [1.73, 2.45, 14.34], [-0.66, 4.34, 14.39], [4.31, 0.83, 14.39], [0.66, 0.93, 14.55], [4.31, 6.1, 14.58], [0.66, 5.92, 14.58], [5.36, 2.59, 14.58], [2.96, 4.19, 14.66], [6.58, 1.55, 16.01], [-0.73, 6.72, 16.01], [4.45, 3.41, 16.01], [1.73, 5.34, 16.01], [0.76, 3.41, 16.01], [2.96, 1.86, 16.01], [2.98, 6.74, 16.01], [5.36, 5.06, 16.01], [2.96, 4.19, 17.35], [5.36, 2.59, 17.43], [0.66, 5.92, 17.43], [4.31, 6.1, 17.44], [0.66, 0.93, 17.46], [4.31, 0.83, 17.62], [-0.66, 4.34, 17.62], [1.73, 2.45, 17.67], [6.51, 1.76, 18.87], [-0.51, 6.72, 18.87], [2.98, 1.75, 18.89], [0.66, 3.39, 18.89], [3.07, 6.81, 19.04], [5.39, 5.16, 19.04], [4.31, 3.31, 19.05], [1.68, 5.17, 19.05], [4.15, 5.88, 20.24], [4.17, 0.93, 20.3], [-0.52, 4.25, 20.3], [3.08, 4.35, 20.44], [1.91, 2.7, 20.45], [5.5, 2.48, 20.5], [0.51, 6.01, 20.5], [0.54, 0.77, 20.55], [1.73, 4.99, 21.9], [4.13, 3.29, 21.9], [2.03, 0.02, 21.96], [-0.66, 1.92, 21.96], [3.16, 6.81, 21.93], [5.37, 5.25, 21.93], [0.56, 3.37, 21.93], [2.99, 1.65, 21.93], [0.57, 0.8, 23.2], [0.55, 6.01, 23.33], [5.48, 2.53, 23.33], [1.93, 2.73, 23.08], [3.01, 4.25, 23.3], [-0.67, 4.42, 23.3], [4.39, 0.84, 23.3], [4.06, 5.74, 23.55], [1.12, 6.13, 25.23], [5.4, 3.09, 25.22], [5.36, 5.09, 24.74], [3.01, 6.75, 24.74], [1.91, 2.71, 43.15], [1.87, 0.24, 43.1], [2.01, 5.26, 43.09], [0.73, 6.16, 41.27], [5.61, 0.15, 41.26], [-1.74, 5.34, 41.25], [1.93, 2.75, 39.04], [1.93, 0.2, 39.05], [1.95, 5.3, 39.04], [0.73, 6.16, 36.99], [5.55, 0.19, 36.99], [3.14, 1.9, 36.99], [1.93, 2.75, 34.91], [1.93, 0.19, 34.91], [1.93, 5.31, 34.91], [0.73, 6.16, 32.84], [5.55, 0.19, 32.84], [3.14, 1.9, 32.84], [1.93, 2.74, 30.79], [1.93, 0.22, 30.76], [1.93, 5.3, 30.73], [0.76, 6.17, 28.63], [5.49, 0.25, 28.69], [3.03, 1.93, 28.59], [1.96, 2.78, 26.65], [2.25, 0.24, 26.41], [1.86, 5.15, 26.66], [4.33, 6.13, 43.15], [4.29, 3.66, 43.1], [-0.4, 1.85, 43.09], [5.55, 2.74, 41.27], [0.78, 3.56, 41.26], [3.09, 1.93, 41.25], [4.34, 6.16, 39.04], [4.34, 3.62, 39.05], [-0.46, 1.89, 39.04], [5.55, 2.75, 36.99], [0.73, 3.6, 36.99], [-1.69, 5.31, 36.99], [4.35, 6.16, 34.91], [4.35, 3.6, 34.91], [-0.48, 1.9, 34.91], [5.55, 2.75, 32.84], [0.73, 3.6, 32.84], [-1.69, 5.31, 32.84], [4.35, 6.17, 30.76], [4.34, 3.6, 30.73], [-0.45, 1.91, 30.76], [5.55, 2.79, 28.63], [0.8, 3.51, 28.59], [-1.61, 5.27, 28.7], [4.51, 6.4, 26.57], [4.23, 3.46, 26.66], [-0.53, 2.2, 26.41]], "relaxed_positions_A": [[2.94, 6.77, 7.25], [5.41, 5.03, 7.25], [4.5, 3.43, 7.46], [1.74, 5.38, 7.47], [4.22, 5.96, 8.27], [4.36, 0.78, 8.73], [-0.71, 4.37, 8.73], [3.06, 4.31, 8.49], [1.96, 2.77, 8.92], [5.42, 2.51, 8.76], [0.56, 5.94, 8.76], [0.56, 0.78, 8.78], [1.8, 5.01, 10.11], [4.12, 3.37, 10.11], [-0.38, 6.81, 10.11], [6.55, 1.91, 10.11], [5.59, 0.0, 10.1], [-1.86, 5.27, 10.1], [0.56, 3.34, 10.06], [2.96, 1.64, 10.07], [0.55, 0.78, 11.46], [0.53, 6.02, 11.55], [5.5, 2.5, 11.55], [1.9, 2.68, 11.56], [3.07, 4.34, 11.54], [-0.52, 4.25, 11.74], [4.18, 0.93, 11.74], [4.15, 5.87, 11.76], [1.68, 5.17, 12.96], [4.31, 3.31, 12.96], [5.39, 5.16, 12.98], [3.07, 6.81, 12.98], [0.66, 3.39, 13.13], [2.98, 1.75, 13.13], [-0.51, 6.72, 13.14], [6.51, 1.76, 13.14], [1.73, 2.45, 14.34], [-0.66, 4.34, 14.39], [4.31, 0.83, 14.39], [0.66, 0.93, 14.55], [4.31, 6.1, 14.58], [0.66, 5.92, 14.58], [5.36, 2.59, 14.58], [2.96, 4.19, 14.66], [6.58, 1.55, 16.01], [-0.73, 6.72, 16.01], [4.45, 3.41, 16.01], [1.73, 5.34, 16.01], [0.76, 3.41, 16.01], [2.96, 1.86, 16.01], [2.98, 6.74, 16.01], [5.36, 5.06, 16.01], [2.96, 4.19, 17.35], [5.36, 2.59, 17.43], [0.66, 5.92, 17.43], [4.31, 6.1, 17.44], [0.66, 0.93, 17.46], [4.31, 0.83, 17.62], [-0.66, 4.34, 17.62], [1.73, 2.45, 17.67], [6.51, 1.76, 18.87], [-0.51, 6.72, 18.87], [2.98, 1.75, 18.89], [0.66, 3.39, 18.89], [3.07, 6.81, 19.04], [5.39, 5.16, 19.04], [4.31, 3.31, 19.05], [1.68, 5.17, 19.05], [4.16, 5.88, 20.24], [4.17, 0.93, 20.3], [-0.51, 4.24, 20.3], [3.08, 4.35, 20.45], [1.91, 2.7, 20.46], [5.5, 2.48, 20.51], [0.5, 6.02, 20.51], [0.55, 0.77, 20.56], [1.72, 5.0, 21.89], [4.14, 3.29, 21.89], [2.03, 0.02, 21.97], [-0.66, 1.92, 21.97], [3.16, 6.81, 21.94], [5.37, 5.25, 21.94], [0.56, 3.36, 21.94], [2.98, 1.65, 21.94], [0.57, 0.81, 23.21], [0.55, 6.01, 23.34], [5.48, 2.53, 23.34], [1.92, 2.72, 23.11], [3.01, 4.25, 23.31], [-0.66, 4.4, 23.3], [4.37, 0.84, 23.3], [4.06, 5.74, 23.55], [1.11, 6.13, 25.25], [5.4, 3.09, 25.25], [5.36, 5.09, 24.75], [3.01, 6.75, 24.75], [1.91, 2.7, 43.13], [1.86, 0.23, 43.07], [2.01, 5.25, 43.07], [0.72, 6.14, 41.25], [5.6, 0.13, 41.24], [-1.75, 5.33, 41.23], [1.92, 2.74, 39.02], [1.92, 0.19, 39.03], [1.95, 5.29, 39.02], [0.72, 6.15, 36.97], [5.55, 0.18, 36.97], [3.13, 1.89, 36.97], [1.93, 2.74, 34.89], [1.93, 0.18, 34.89], [1.93, 5.3, 34.89], [0.72, 6.15, 32.81], [5.55, 0.18, 32.81], [3.13, 1.89, 32.81], [1.91, 2.73, 30.77], [1.92, 0.2, 30.76], [1.92, 5.28, 30.74], [0.75, 6.15, 28.63], [5.47, 0.22, 28.72], [3.01, 1.91, 28.59], [1.96, 2.77, 26.66], [2.26, 0.22, 26.43], [1.88, 5.15, 26.69], [4.32, 6.11, 43.13], [4.28, 3.64, 43.07], [-0.41, 1.84, 43.07], [5.54, 2.73, 41.25], [0.78, 3.55, 41.24], [3.08, 1.92, 41.23], [4.34, 6.15, 39.02], [4.33, 3.6, 39.03], [-0.47, 1.88, 39.02], [5.55, 2.74, 36.97], [0.72, 3.59, 36.97], [-1.69, 5.3, 36.97], [4.34, 6.15, 34.89], [4.34, 3.59, 34.89], [-0.49, 1.89, 34.89], [5.55, 2.74, 32.81], [0.72, 3.59, 32.81], [-1.69, 5.3, 32.81], [4.34, 6.15, 30.74], [4.32, 3.57, 30.74], [-0.47, 1.88, 30.76], [5.54, 2.77, 28.64], [0.78, 3.49, 28.58], [-1.63, 5.24, 28.72], [4.5, 6.37, 26.58], [4.22, 3.49, 26.68], [-0.56, 2.2, 26.44]], "largest_force_eV_per_A": 0.032}, "notes_on_the_results": {"warnings": ["Li₃NbO₄'s bare levels, and so the dipole, are those of its partly filled plane, and may be far from a real surface's. So may the line-up, where the crystals hardly bond.", "The joined cell has rearranged, moving an atom of Li in Li₃NbO₄ by 1.2 Å, and another search could end elsewhere.", "The comparison with measurements had no search of the whole zone, and took every spin–orbit shift from r²SCAN, so it doesn't test how the edges of PbF₂ are found here."]}, "run_times": ["structure search with the learned potential PET-MAD and D3 (150 atoms): 344 s on 16 vCPUs (AMD EPYC).", "r²SCAN+rVV10 potentials and edges of a bulk crystal in our DFT code, 2 runs (3 to 32 atoms): 5 to 9 s each on 16 vCPUs (AMD EPYC).", "HSE06 band edges of a bulk crystal in our DFT code (32 atoms): 17 s on 60 vCPUs (AMD EPYC).", "HSE06 band edges of a bulk crystal in our DFT code (3 atoms): 6 s on 16 vCPUs (AMD EPYC).", "r²SCAN+rVV10 relaxation of a slab in our DFT code, 5 runs (54 to 150 atoms): 76 to 942 s each on 16 vCPUs (AMD EPYC, Intel Xeon).", "r²SCAN+rVV10 single point of a slab in our DFT code, 5 runs (54 to 150 atoms): 43 to 480 s each on 16 vCPUs (Intel Xeon).", "HSE06 band edges of Li₃NbO₄, at listed points and over the zone, in our DFT code (32 atoms): 26 s on 16 vCPUs (Intel Xeon).", "HSE06 band edges of PbF₂, at listed points and over the zone, in our DFT code (3 atoms): 8 s on 16 vCPUs (AMD EPYC).", "HSE06 band edges of PbF₂ over the zone, without and with spin–orbit coupling, each started from r²SCAN, in our DFT code (3 atoms): 28 s on 16 vCPUs (Intel Xeon)."]}